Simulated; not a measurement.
{"formula": "Ra4SbBr4", "space_group": "C2/m", "property": "orbital make-up of the electronic states", "method": {"name": "r²SCAN+rVV10, with Löwdin's projections of the states", "program": "our DFT code", "known_error": "In our tests on 61 crystals, our DFT code and VASP agreed within 0.05 eV on a centre and 1 point on a share nine times in ten, but another choice of orbitals often changes a share by 10 to 60% of itself, and typically moves a centre by 0.1 eV, or by 0.3 for an early metal's d and 0.7 for a metal's p."}, "notes": ["Our DFT code projects the states on free atoms' orbitals, made orthogonal by Löwdin's method, and our own script averages over energy, so counts and shares are approximate.", "A shell's centre is the mean energy of the middle 80% of its filled states, over all its element's atoms, and its marks are the means around their 10% and 90% points. Its count includes its share of the bonds, so a formally empty shell has one too.", "Energies are from the Fermi level, and states are counted down to −17 eV. A shell may have gaps between its marks, so its centre is a mean and needn't be a level. Weight in a distant band can pull a mark far out, and the centre too.", "Densities of states are of both spins, and are converged to about 5%, except beside narrow peaks and in dips. Those at the Fermi level are averaged over about 0.1 eV, so beside a steep edge they take in its tail.", "The rest of the states lies in shells that aren't named, such as most elements' outer s, or in no orbital, as between the atoms. Most metals' empty p shells aren't projected on, so their neighbours' counts and shares take in part of that weight.", "The empty d shell of Ra is projected on for the shares, and not for the counts.", "The d shell of Ra is wide enough to take in part of the neighbours' states, so its weight at the Fermi level can be too high.", "These states are calculated without spin–orbit coupling, which would split Br 4p and Sb 5p.", "The remaining notes are on the crystal's structure and ground state.", "Nearly all the compounds of Ra from which the hull is built are copies of like elements' compounds, so a missing competing phase is likelier than usual."], "structure": {"cell": {"a": 15.51, "b": 5.037, "c": 12.561, "beta": 122.14}, "sites": [["Ra", "4i", 0.2145, 0, 0.2983], ["Ra", "4i", 0.4001, 0, 0.0939], ["Sb", "2a", 0, 0, 0], ["Br", "4i", 0.1846, 0, 0.7844], ["Br", "4i", 0.3816, 0, 0.6152]], "relaxed_in": "r²SCAN+rVV10", "starting_structure": "a guess, made by putting other elements into another crystal's structure, with its cell estimated from like compounds, by learned potentials and a fit to DFT's volumes"}, "values": {"filled_shells": {"Sb 5s": {"electrons_per_atom": 1.8, "centre_eV": -9.05, "lower_mark_eV": -10.3, "upper_mark_eV": -8.9}, "Sb 5p": {"electrons_per_atom": 5.0, "centre_eV": -2.33, "lower_mark_eV": -3.3, "upper_mark_eV": -2.0}, "Br 4p": {"electrons_per_atom": 5.8, "centre_eV": -5.81, "lower_mark_eV": -6.2, "upper_mark_eV": -5.5}}, "states_at_the_fermi_level_per_eV_per_atom": 0.43, "mean_states_per_eV_per_atom_in_ranges_from_the_fermi_level": {"−1.5 to 0 eV": 0.074, "−0.3 to 0 eV": 0.33, "0 to 0.3 eV": 0.48, "0 to 1.5 eV": 0.72}, "shares_at_the_fermi_level_percent": {"Ra 6d": 80, "Br 4p": 3, "Sb 5p": 1, "Sb 5s": 1, "the rest": 15}, "states_at_the_fermi_level_per_eV_per_atom_of_its_element": {"Ra 6d": 0.78, "Sb 5s": 0.025, "Sb 5p": 0.041, "Br 4p": 0.03}}, "ground_state": {"method": "r²SCAN+rVV10", "program": "our DFT code", "energy_above_hull_meV_per_atom": 100, "magnetic_order": "none"}, "notes_on_the_results": {"notes": ["Within 1.5 eV of the Fermi level the density of states, per eV and atom and averaged over about 0.1 eV, is highest (1.01) at +1.25 eV. Unaveraged, it is under 0.002, as in a gap or a very light band, from about −1.83 to −0.48 eV."]}, "run_times": {"this_property": ["Our DFT code, r²SCAN+rVV10 single point with density of states, 2 runs (9 atoms, 8×8×8 k-mesh, 14×14×14 k-mesh for the density of states): 3.5 to 4.0 min each on 16 vCPUs (Intel Xeon).", "Of these, the runs added for the analysis of the shells (methods run: r²SCAN+rVV10) used 65 vCPU-minutes.", "Of these, the runs added for the analysis of the Fermi level (methods run: r²SCAN+rVV10) used 57 vCPU-minutes.", "A calculation may also rest on runs that weren't added for it."]}}